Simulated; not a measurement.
{"material": "R-3m NaRhO₂(10-14) on F-43m ZrCoBi(100)", "family": "junctions of semiconductors and insulators", "design": {"substrate": "ZrCoBi", "film": "NaRhO2", "fit": 1}, "method": "One abrupt interface between two stoichiometric slabs in vacuum, at 0 K, with the film strained to the substrate. Indices are on the axes of each space group's standard setting. Each crystal was relaxed beforehand in r²SCAN+rVV10 in VASP. The learned potential PET-MAD ranked its faces and endings, and with D3 chose the arrangement, and but for magnetic metals and some other magnets set the film's thinning and inner displacements and each slab's far face, which DFT holds as they are. r²SCAN+rVV10 in our DFT code (PAW, 480 eV, dipole correction) relaxed up to 6 Å on each side of the interface, and the same atoms of each slab alone, for up to three pairs of endings. The values are those of the pair with the highest work of separation less the cost of its two cuts, which is the potential's less what the bare slabs gain in DFT. Band edges are those of the unstrained bulk crystals in HSE06, plus any spin–orbit shift from r²SCAN in VASP, lined up by the atoms' potentials in each slab's middle, and followed to the interface along any field there.", "check_against_measurements": {"summary": "The valence offsets were compared with published measurements on 103 pairs, whatever face was measured, and the conduction offsets on 40, many of them derived from measured gaps. They were 0.91 and 0.93 eV off (root mean square). Half of the valence offsets were within 0.38 eV, but 19 missed by over 1 eV, and the worst by 3.9 eV. Sorted afterwards, those with a face that is said to be made neutral by a partly filled plane, or with a warning of a field, did no better than predicting no change, and those with a gap of over 6 eV were about 1.2 eV off. The work and the dipole are unchecked. About a fifth of the library was added after this comparison: most of its magnets, ordered alloys and semimetals, every crystal of over 24 atoms, and those with Pr, Nd or a noble gas.", "properties": {"valence offset": {"bar": "missed, with a mean error in a change of 0.92 eV, against a bar of 0.35 and 1.76 for predicting no change", "least_change_taken_as_resolved": "0.95 eV"}, "conduction offset": {"bar": "missed, with a mean error in a change of 0.70 eV, against a bar of 0.35 and 1.42 for predicting no change", "least_change_taken_as_resolved": "0.95 eV"}}}, "known_limit": "Our DFT code often warns that a k-mesh, which is shifted off Γ, lacks the crystal's symmetry. For 107 bulk crystals with that warning, the HSE06 gaps were within 0.1 eV of VASP's. Its effect on the slabs is untested.", "warnings": ["Nothing tests how far the two crystals would react in time, or whether this interface could be grown. Other faces, endings or oxygen contents can give very different values."], "caution": "Some of these results are doubtful; see the notes after them.", "substrate": {"formula": "ZrCoBi", "space_group": "F-43m", "lattice_lengths_A": [6.167, 6.167, 6.167], "face": "(100)", "cells_in_the_ending": 2, "outer_planes_before_relaxing": "Co, Zr₂Bi₂ at 1.5 Å", "on_the_relaxed_bare_face": "each element's outermost atom lies at a depth of 0.0 Å for Co, 1.0 Å for Bi and 1.3 Å for Zr", "hse06_gap_eV": 1.3, "r2scan_rvv10_gap_without_spin_orbit_coupling_eV": 1.14, "spin_orbit_coupling_included": true, "bare_ionisation_energy_eV": 4.37, "bare_electron_affinity_eV": 3.08}, "film": {"formula": "NaRhO2", "space_group": "R-3m", "lattice_lengths_A": [3.111, 3.111, 15.156], "face": "(10-14)", "cells_in_the_ending": 1, "outer_planes_before_relaxing": "NaRhO₂, NaRhO₂ at 2.3 Å", "on_the_relaxed_bare_face": "each element's outermost atom lies at a depth of 0.0 Å for Na, 0.0 Å for O and 0.2 Å for Rh", "note": "The lattice lengths are the unstrained crystal's, and the bare levels the strained film's.", "hse06_gap_eV": 3.25, "r2scan_rvv10_gap_without_spin_orbit_coupling_eV": 1.73, "spin_orbit_coupling_included": true, "bare_ionisation_energy_eV": 5.0, "bare_electron_affinity_eV": 1.75}, "fit": "2 cells of NaRhO₂(10-14) on 2 of ZrCoBi(100), with [1-210] along [001], in 38.0 Å² and 120 atoms; the film is strained by −0.5% and −0.9% in the plane and +0.6% along its normal", "values": {"valence_offset_eV": -0.43, "conduction_offset_eV": 1.52, "work_of_separation_J_per_m2": 2.05, "shortest_distance_across_A": 1.78, "interface_dipole_eV": 0.19, "alignment": "straddling (type I), with the lower conduction edge in ZrCoBi and the higher valence edge in ZrCoBi"}, "standard_errors": {}, "definitions": {"valence_offset_eV": "The film's valence edge less the substrate's.", "conduction_offset_eV": "The film's conduction edge less the substrate's.", "work_of_separation_J_per_m2": "The energy to part the interface into two relaxed slabs, with the film still strained.", "shortest_distance_across_A": "The shortest distance between an atom of the substrate and one of the film.", "interface_dipole_eV": "How far joining raises the film's levels against the substrate's, from where a common vacuum level puts them."}, "search": ["the learned potential PET-MAD, with D3's dispersion, relaxed 32 placings, and has a work of separation of 2.12 J/m² for this one", "ZrCoBi(100) is made neutral by a partly filled outer plane, and ends, before relaxing and in 2 cells of its face, in Co, Zr₂Bi₂ at 1.5 Å", "NaRhO₂ ends, before relaxing and in one cell of its face, in NaRhO₂, NaRhO₂ at 2.3 Å"], "other_endings": [], "bonding": "shortest distance across 1.78 Å (O–Co, the film's atom first); contacts within 1.17 times their covalent radii and 0.7 Å of both atoms' shortest: O–Co 2.6 per nm² at 1.78 Å, Rh–Zr 2.6 per nm² at 2.63 Å, Rh–Bi 2.6 per nm² at 2.98 Å, Na–Bi 2.6 per nm² at 3.12 Å, Na–Zr 2.6 per nm² at 3.30 Å", "structure": {"cell_A": [[4.361, 4.361, 0.0], [-4.361, 4.361, 0.0], [0.0, 0.0, 57.6]], "symbols": "Co Zr Bi Zr Bi Co Co Zr Bi Zr Bi Co Co Zr Bi Zr Bi Co Co Zr Bi Zr Bi Co Co Zr Bi Zr Bi Co Co Zr Bi Zr Bi Co Co Zr Bi Zr Bi Co Co Zr Bi Zr Bi Co O Na Rh O O Na Rh O O Na Rh O O Na Rh O O Na Rh O O Na Rh O O Na Rh O O Na Rh O O Na Rh O O Na Rh O O Na Rh O O Na Rh O O Na Rh O O Na Rh O O Na Rh O O Na Rh O O Na Rh O O Na Rh O", "substrate_atoms": 48, "positions_from_the_learned_potential_A": [[0.0, 6.55, 7.05], [-1.97, 6.55, 8.39], [0.0, 4.16, 8.04], [1.98, 6.55, 8.39], [0.0, 0.21, 8.03], [-2.18, 4.37, 9.79], [2.19, 4.37, 9.79], [-0.0, 8.72, 11.25], [-2.18, 2.19, 11.36], [0.0, 4.37, 11.25], [2.17, 2.18, 11.36], [-0.0, 6.54, 12.85], [0.0, 2.18, 12.85], [2.18, 2.18, 14.39], [-0.0, 4.36, 14.39], [-2.18, 2.18, 14.39], [0.0, 0.0, 14.39], [-2.18, 4.36, 15.93], [2.18, 4.36, 15.93], [-4.36, 4.36, 17.47], [-2.18, 2.18, 17.47], [0.0, 4.36, 17.47], [2.18, 2.18, 17.47], [0.0, 6.54, 19.01], [0.0, 2.18, 19.01], [2.18, 2.18, 20.56], [0.0, 4.36, 20.56], [-2.18, 2.18, 20.56], [0.0, 0.0, 20.56], [-2.18, 4.36, 22.1], [2.18, 4.36, 22.1], [-4.36, 4.36, 23.64], [-2.18, 2.18, 23.64], [0.0, 4.36, 23.64], [2.18, 2.18, 23.64], [0.0, 6.54, 25.18], [0.0, 2.18, 25.18], [-2.18, 6.53, 26.71], [0.0, 4.36, 26.74], [-2.19, 2.19, 26.73], [4.35, 4.36, 26.68], [-2.21, 4.35, 28.22], [2.19, 4.39, 28.26], [-0.05, 0.05, 29.69], [-2.22, 2.23, 29.86], [0.09, 4.35, 29.9], [-2.08, 6.5, 29.74], [0.05, 2.11, 31.02], [-1.53, 4.0, 50.52], [-1.67, 6.33, 50.55], [0.48, 4.17, 50.39], [0.37, 2.1, 50.29], [0.64, 4.02, 48.4], [-1.7, 4.17, 48.24], [0.51, 1.97, 48.23], [-1.81, 6.46, 48.1], [0.64, 1.83, 46.15], [0.52, 4.14, 46.03], [-1.66, 6.32, 46.04], [-1.78, 4.26, 45.91], [-1.53, 6.19, 43.99], [0.53, 1.95, 43.85], [-1.65, 4.13, 43.85], [0.41, 4.25, 43.7], [-1.52, 4.01, 41.78], [-1.64, 6.3, 41.64], [0.54, 4.12, 41.64], [0.42, 2.06, 41.5], [-1.51, 1.82, 39.58], [-1.63, 4.11, 39.43], [0.55, 1.93, 39.43], [-1.76, 6.41, 39.29], [0.67, 1.81, 37.38], [0.55, 4.12, 37.28], [-1.64, 6.3, 37.23], [-1.77, 4.24, 37.11], [-3.7, 4.01, 35.16], [0.55, 1.97, 35.07], [-1.62, 4.12, 35.05], [0.41, 4.26, 35.05], [-1.49, 4.02, 33.0], [-1.6, 6.33, 32.84], [0.53, 4.16, 32.58], [0.41, 2.09, 32.77], [0.65, 6.18, 50.52], [-3.85, 4.15, 50.55], [-1.7, 1.99, 50.39], [2.55, 4.28, 50.29], [-1.55, 1.84, 48.4], [0.48, 6.35, 48.24], [2.69, 4.15, 48.23], [-3.99, 4.28, 48.1], [2.82, 4.02, 46.15], [-1.66, 1.96, 46.03], [-3.84, 4.14, 46.04], [0.4, 6.44, 45.91], [-3.71, 4.01, 43.99], [2.71, 4.13, 43.85], [0.53, 6.31, 43.85], [-1.77, 2.07, 43.7], [0.66, 6.19, 41.78], [-3.82, 4.12, 41.64], [-1.64, 1.94, 41.64], [2.6, 4.24, 41.5], [0.67, 4.0, 39.58], [0.55, 6.3, 39.43], [2.73, 4.11, 39.43], [-3.94, 4.23, 39.29], [2.85, 3.99, 37.37], [-1.64, 1.93, 37.24], [-3.82, 4.12, 37.23], [0.42, 6.43, 37.1], [-1.51, 6.17, 35.17], [2.69, 4.12, 35.0], [0.54, 6.28, 35.04], [-1.77, 2.06, 34.9], [0.69, 6.15, 32.96], [-3.8, 4.1, 32.91], [-1.64, 1.95, 32.81], [2.59, 4.28, 32.59]], "relaxed_positions_A": [[0.0, 6.55, 7.05], [-1.97, 6.55, 8.39], [0.0, 4.16, 8.04], [1.98, 6.55, 8.39], [0.0, 0.21, 8.03], [-2.18, 4.37, 9.79], [2.19, 4.37, 9.79], [0.0, 8.72, 11.25], [-2.18, 2.19, 11.36], [0.0, 4.37, 11.25], [2.17, 2.18, 11.36], [0.0, 6.54, 12.85], [0.0, 2.18, 12.85], [2.18, 2.18, 14.39], [0.0, 4.36, 14.39], [-2.18, 2.18, 14.39], [0.0, 0.0, 14.39], [-2.18, 4.36, 15.93], [2.18, 4.36, 15.93], [-4.36, 4.36, 17.47], [-2.18, 2.18, 17.47], [0.0, 4.36, 17.47], [2.18, 2.18, 17.47], [0.0, 6.54, 19.01], [0.0, 2.18, 19.01], [2.18, 2.18, 20.56], [0.0, 4.36, 20.56], [-2.18, 2.18, 20.56], [0.0, 0.0, 20.56], [-2.18, 4.36, 22.1], [2.18, 4.36, 22.1], [-4.36, 4.36, 23.64], [-2.18, 2.18, 23.64], [0.0, 4.36, 23.64], [2.18, 2.18, 23.64], [0.0, 6.54, 25.18], [0.0, 2.18, 25.18], [-2.19, 6.54, 26.71], [0.0, 4.36, 26.76], [-2.17, 2.18, 26.73], [4.36, 4.36, 26.69], [-2.21, 4.36, 28.25], [2.21, 4.39, 28.27], [-0.03, 0.07, 29.71], [-2.2, 2.23, 29.87], [0.12, 4.33, 29.95], [-2.03, 6.51, 29.78], [0.07, 2.09, 31.04], [-1.53, 4.0, 50.57], [-1.67, 6.33, 50.6], [0.48, 4.17, 50.44], [0.37, 2.1, 50.34], [0.64, 4.02, 48.45], [-1.7, 4.17, 48.29], [0.51, 1.97, 48.28], [-1.81, 6.47, 48.16], [0.65, 1.84, 46.2], [0.52, 4.14, 46.08], [-1.66, 6.32, 46.09], [-1.78, 4.26, 45.96], [-1.52, 6.2, 44.04], [0.53, 1.95, 43.9], [-1.65, 4.13, 43.9], [0.41, 4.25, 43.75], [-1.52, 4.01, 41.83], [-1.64, 6.31, 41.69], [0.54, 4.12, 41.69], [0.42, 2.06, 41.55], [-1.51, 1.82, 39.63], [-1.63, 4.12, 39.48], [0.55, 1.94, 39.48], [-1.76, 6.42, 39.34], [0.68, 1.81, 37.43], [0.55, 4.12, 37.32], [-1.63, 6.3, 37.28], [-1.77, 4.25, 37.14], [-3.7, 4.0, 35.2], [0.55, 1.98, 35.11], [-1.61, 4.12, 35.07], [0.4, 4.26, 35.07], [-1.52, 4.04, 33.03], [-1.64, 6.35, 32.86], [0.49, 4.2, 32.55], [0.38, 2.09, 32.8], [0.65, 6.18, 50.57], [-3.85, 4.15, 50.6], [-1.7, 1.99, 50.44], [2.55, 4.28, 50.34], [-1.54, 1.84, 48.45], [0.49, 6.36, 48.29], [2.69, 4.15, 48.28], [-3.99, 4.29, 48.16], [2.83, 4.02, 46.2], [-1.66, 1.96, 46.08], [-3.84, 4.14, 46.09], [0.4, 6.44, 45.96], [-3.7, 4.02, 44.04], [2.71, 4.13, 43.9], [0.53, 6.31, 43.9], [-1.77, 2.07, 43.75], [0.66, 6.19, 41.83], [-3.82, 4.13, 41.69], [-1.64, 1.94, 41.69], [2.6, 4.24, 41.55], [0.67, 4.0, 39.63], [0.55, 6.3, 39.48], [2.73, 4.12, 39.48], [-3.94, 4.24, 39.34], [2.86, 3.99, 37.42], [-1.63, 1.94, 37.27], [-3.81, 4.12, 37.27], [0.42, 6.44, 37.12], [-1.49, 6.16, 35.22], [2.68, 4.12, 35.03], [0.55, 6.28, 35.06], [-1.76, 2.07, 34.9], [0.64, 6.19, 32.98], [-3.84, 4.11, 32.94], [-1.68, 1.97, 32.8], [2.53, 4.32, 32.6]], "largest_force_eV_per_A": 0.048}, "notes_on_the_results": {"warnings": ["The slab of ZrCoBi carries a field, by which its levels are put 0.18 eV higher at the interface than in its middle. The values are less sure for that.", "Alone, the slab of ZrCoBi has states deep in its gap, as a face that isn't fully reconstructed does. Its bare levels, the dipole and the work may therefore be far from a real surface's, and so may the line-up where the crystals hardly bond.", "The slab of NaRhO₂ carries a field, by which its levels are put 0.16 eV higher at the interface than in its middle. The values are less sure for that.", "The joined cell has next to no gap in r²SCAN, so the offsets depend on how the states there are filled."]}, "run_times": ["structure search with the learned potential PET-MAD and D3 (120 atoms): 162 s on 16 vCPUs (AMD EPYC).", "r²SCAN+rVV10 potentials and edges of a bulk crystal in our DFT code, 2 runs (3 to 4 atoms): 4 to 6 s each on 16 vCPUs (AMD EPYC).", "HSE06 band edges of a bulk crystal in our DFT code, 2 runs (3 to 4 atoms): 7 to 12 s each on 16 vCPUs (AMD EPYC, Intel Xeon).", "r²SCAN+rVV10 relaxation of a slab in our DFT code, 3 runs (48 to 120 atoms): 124 to 617 s each on 16 vCPUs (AMD EPYC).", "r²SCAN+rVV10 single point of a slab in our DFT code, 3 runs (48 to 120 atoms): 36 to 309 s each on 16 vCPUs (AMD EPYC, Intel Xeon)."]}